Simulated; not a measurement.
{"material": "P6₃mc AlN(0001)A on P6₃/mmc K₃Bi(0001)", "family": "junctions of semiconductors and insulators", "design": {"substrate": "K3Bi", "film": "AlN", "fit": 1}, "method": "One abrupt interface between two stoichiometric slabs in vacuum, at 0 K, with the film strained to the substrate. Indices are on the axes of each space group's standard setting. Each crystal was relaxed beforehand in r²SCAN+rVV10 in VASP. The learned potential PET-MAD ranked its faces and endings, and with D3 chose the arrangement, and but for magnetic metals and some other magnets set the film's thinning and inner displacements and each slab's far face, which DFT holds as they are. r²SCAN+rVV10 in our DFT code (PAW, 480 eV, dipole correction) relaxed up to 6 Å on each side of the interface, and the same atoms of each slab alone, for up to three pairs of endings. The values are those of the pair with the highest work of separation less the cost of its two cuts, which is the potential's less what the bare slabs gain in DFT. Band edges are those of the unstrained bulk crystals in HSE06, plus any spin–orbit shift, lined up by the atoms' potentials in each slab's middle, and followed to the interface along any field there. The spin–orbit shifts of K₃Bi are HSE06's own, on that build. They're how far the whole zone's edges move, against the mean potential, when the coupling is turned on.", "check_against_measurements": {"summary": "The valence offsets were compared with published measurements on 103 pairs, whatever face was measured, and the conduction offsets on 40, many of them derived from measured gaps. They were 0.91 and 0.93 eV off (root mean square). Half of the valence offsets were within 0.38 eV, but 19 missed by over 1 eV, and the worst by 3.9 eV. Sorted afterwards, those with a face that is said to be made neutral by a partly filled plane, or with a warning of a field, did no better than predicting no change, and those with a gap of over 6 eV were about 1.2 eV off. The work and the dipole are unchecked. About a fifth of the library was added after this comparison: most of its magnets, ordered alloys and semimetals, every crystal of over 24 atoms, and those with Pr, Nd or a noble gas.", "properties": {"valence offset": {"bar": "missed, with a mean error in a change of 0.92 eV, against a bar of 0.35 and 1.76 for predicting no change", "least_change_taken_as_resolved": "0.95 eV"}, "conduction offset": {"bar": "missed, with a mean error in a change of 0.70 eV, against a bar of 0.35 and 1.42 for predicting no change", "least_change_taken_as_resolved": "0.95 eV"}}}, "warnings": ["Nothing tests how far the two crystals would react in time, or whether this interface could be grown. Other faces, endings or oxygen contents can give very different values."], "caution": "Some of these results are doubtful; see the notes after them.", "substrate": {"formula": "K3Bi", "space_group": "P6_3/mmc", "lattice_lengths_A": [6.129, 6.129, 10.856], "face": "(0001)", "cells_in_the_ending": 1, "outer_planes_before_relaxing": "K, KBi at 1.8 Å", "on_the_relaxed_bare_face": "each element's outermost atom lies at a depth of 0.0 Å for K and 1.8 Å for Bi", "hse06_gap_eV": 0.06, "r2scan_rvv10_gap_without_spin_orbit_coupling_eV": 0.44, "spin_orbit_coupling_included": true, "bare_ionisation_energy_eV": 2.26, "bare_electron_affinity_eV": 2.2}, "film": {"formula": "AlN", "space_group": "P6_3mc", "lattice_lengths_A": [3.102, 3.102, 4.972], "face": "(0001)A", "cells_in_the_ending": 4, "outer_planes_before_relaxing": "Al₃, N₄ at 0.6 Å, Al₄ at 2.5 Å", "on_the_relaxed_bare_face": "each element's outermost atom lies at a depth of 0.0 Å for Al and 0.2 Å for N", "note": "The lattice lengths are the unstrained crystal's, and the bare levels the strained film's.", "hse06_gap_eV": 5.64, "r2scan_rvv10_gap_without_spin_orbit_coupling_eV": 4.88, "spin_orbit_coupling_included": false, "bare_ionisation_energy_eV": 5.65, "bare_electron_affinity_eV": 0.0}, "fit": "4 cells of AlN(0001)A on 1 of K₃Bi(0001), with [1-210] along [11-20], in 32.5 Å² and 92 atoms; the film is strained by −1.2% and −1.2% in the plane and +0.7% along its normal", "values": {"valence_offset_eV": -1.7, "conduction_offset_eV": 3.88, "work_of_separation_J_per_m2": 1.3, "shortest_distance_across_A": 2.57, "interface_dipole_eV": 1.69, "alignment": "straddling (type I), with the lower conduction edge in K₃Bi and the higher valence edge in K₃Bi"}, "standard_errors": {"valence_offset_eV": 0.1, "conduction_offset_eV": 0.1, "interface_dipole_eV": 0.1}, "definitions": {"valence_offset_eV": "The film's valence edge less the substrate's.", "conduction_offset_eV": "The film's conduction edge less the substrate's.", "work_of_separation_J_per_m2": "The energy to part the interface into two relaxed slabs, with the film still strained.", "shortest_distance_across_A": "The shortest distance between an atom of the substrate and one of the film.", "interface_dipole_eV": "How far joining raises the film's levels against the substrate's, from where a common vacuum level puts them.", "standard_errors": "Rough allowances for tied endings, a field in a slab, charge in r²SCAN's bands or a semimetal's gap on the k-mesh. They aren't statistical, and leave out the method's own error."}, "search": ["the learned potential PET-MAD, with D3's dispersion, relaxed 32 placings of 2 pairs of endings, and has a work of separation of 1.28 J/m² for this one", "K₃Bi ends, before relaxing and in one cell of its face, in K, KBi at 1.8 Å", "AlN(0001)A is made neutral by a partly filled outer plane, and ends, before relaxing and in 4 cells of its face, in Al₃, N₄ at 0.6 Å, Al₄ at 2.5 Å"], "other_endings": ["in the same DFT with AlN ending in N, Al₄ at 1.9 Å, N₄ at 2.5 Å, which ranks 0.86 J/m² behind: valence offset −4.04 eV, conduction offset +1.54 eV, dipole +1.95 eV and work of separation 0.71 J/m², with a bare ionisation energy of 8.25 eV for AlN and N–K nearest across (its joined cell's furthest atom, of N, moved 1.86 Å; less sure, for a field in a slab, next to no gap in the joined cell, states deep in a bare slab's gap, a rearranged joined cell and a rearranged bare slab)"], "bonding": "shortest distance across 2.57 Å (N–K, the film's atom first); contacts within 1.17 times their covalent radii and 0.7 Å of both atoms' shortest: N–K 9.2 per nm² at 2.57–2.60 Å, Al–K 9.2 per nm² at 3.53–3.59 Å", "structure": {"cell_A": [[6.129, 0.0, 0.0], [-3.064, 5.308, 0.0], [0.0, 0.0, 61.44]], "symbols": "K K Bi K K K Bi K K K Bi K K K Bi K K K Bi K Al N N N N Al Al Al Al N N N N Al Al Al Al N N N N Al Al Al Al N N N N Al Al Al Al N N N N Al Al Al Al N N N N Al Al Al Al N N N N Al Al Al Al N N N N Al Al Al Al N N N N Al Al Al", "substrate_atoms": 20, "positions_from_the_learned_potential_A": [[0.01, 3.54, 6.75], [0.01, 0.0, 8.59], [3.07, 1.77, 8.52], [-0.0, 3.54, 10.4], [3.06, 1.77, 12.2], [0.0, 0.0, 14.02], [-0.0, 3.54, 14.02], [3.06, 1.77, 15.83], [-0.0, 3.54, 17.63], [0.0, 0.0, 19.45], [3.06, 1.77, 19.45], [-0.0, 3.54, 21.26], [3.06, 1.77, 23.06], [0.0, 0.0, 24.87], [-0.0, 3.54, 24.87], [3.06, 1.77, 26.69], [-0.01, 3.53, 28.52], [2.99, 5.26, 30.42], [3.0, 1.73, 30.34], [-0.28, 3.32, 31.9], [2.74, 5.04, 54.69], [1.31, 4.22, 53.83], [-0.33, 1.39, 53.84], [2.73, 1.51, 53.61], [-1.96, 4.22, 53.84], [-0.33, 3.27, 53.43], [4.18, 0.67, 53.06], [1.28, 0.67, 53.06], [2.74, 3.18, 53.06], [-0.33, 3.27, 51.41], [4.28, 0.62, 51.2], [1.19, 0.62, 51.2], [2.74, 3.28, 51.2], [1.19, 4.15, 50.65], [-0.33, 1.52, 50.65], [2.73, 1.51, 50.63], [-1.85, 4.15, 50.65], [1.2, 4.16, 48.76], [-0.33, 1.51, 48.76], [2.73, 1.51, 48.76], [-1.86, 4.16, 48.76], [-0.33, 3.28, 48.15], [4.27, 0.62, 48.15], [1.2, 0.62, 48.15], [2.73, 3.28, 48.15], [-0.33, 3.28, 46.25], [4.27, 0.62, 46.25], [1.2, 0.62, 46.25], [2.73, 3.28, 46.25], [1.2, 4.16, 45.64], [-0.33, 1.51, 45.64], [2.73, 1.51, 45.64], [-1.86, 4.16, 45.64], [1.2, 4.16, 43.75], [-0.33, 1.51, 43.75], [2.73, 1.51, 43.75], [-1.86, 4.16, 43.75], [-0.33, 3.28, 43.14], [4.27, 0.62, 43.14], [1.2, 0.62, 43.14], [2.73, 3.28, 43.14], [-0.33, 3.28, 41.25], [4.27, 0.62, 41.25], [1.2, 0.62, 41.25], [2.73, 3.28, 41.25], [1.2, 4.16, 40.64], [-0.33, 1.51, 40.64], [2.73, 1.51, 40.64], [-1.86, 4.16, 40.64], [1.2, 4.16, 38.75], [-0.33, 1.51, 38.75], [2.73, 1.51, 38.75], [-1.86, 4.16, 38.75], [-0.33, 3.28, 38.14], [4.27, 0.62, 38.15], [1.19, 0.62, 38.14], [2.73, 3.29, 38.15], [-0.32, 3.28, 36.26], [4.28, 0.61, 36.26], [1.19, 0.61, 36.22], [2.73, 3.29, 36.26], [1.19, 4.15, 35.58], [-0.35, 1.55, 35.61], [2.75, 1.52, 35.77], [-1.84, 4.12, 35.6], [1.26, 4.19, 33.71], [-0.34, 1.5, 33.72], [2.74, 1.51, 33.88], [-1.89, 4.16, 33.73], [4.27, 0.64, 33.38], [1.19, 0.62, 33.59], [2.75, 3.26, 33.34]], "relaxed_positions_A": [[0.01, 3.54, 6.75], [0.01, 0.0, 8.59], [3.07, 1.77, 8.52], [-0.0, 3.54, 10.4], [3.06, 1.77, 12.2], [0.0, 0.0, 14.02], [0.0, 3.54, 14.02], [3.06, 1.77, 15.83], [0.0, 3.54, 17.63], [0.0, 0.0, 19.45], [3.06, 1.77, 19.45], [0.0, 3.54, 21.26], [3.06, 1.77, 23.06], [0.0, 0.0, 24.87], [0.0, 3.54, 24.87], [3.06, 1.77, 26.69], [-0.04, 3.52, 28.49], [2.93, 5.21, 30.32], [2.93, 1.68, 30.34], [-0.28, 3.31, 31.86], [2.75, 5.05, 54.7], [1.32, 4.23, 53.84], [-0.32, 1.4, 53.84], [2.75, 1.52, 53.61], [-1.95, 4.23, 53.84], [-0.32, 3.28, 53.44], [4.2, 0.68, 53.07], [1.3, 0.68, 53.07], [2.75, 3.19, 53.07], [-0.32, 3.28, 51.41], [4.29, 0.63, 51.21], [1.21, 0.63, 51.21], [2.75, 3.29, 51.21], [1.2, 4.16, 50.66], [-0.32, 1.53, 50.66], [2.75, 1.51, 50.64], [-1.83, 4.16, 50.66], [1.21, 4.17, 48.76], [-0.32, 1.52, 48.76], [2.75, 1.52, 48.76], [-1.85, 4.17, 48.76], [-0.32, 3.29, 48.16], [4.28, 0.63, 48.16], [1.21, 0.63, 48.16], [2.75, 3.29, 48.16], [-0.32, 3.29, 46.26], [4.28, 0.63, 46.26], [1.21, 0.63, 46.26], [2.75, 3.29, 46.26], [1.21, 4.17, 45.65], [-0.32, 1.52, 45.65], [2.75, 1.52, 45.65], [-1.85, 4.17, 45.65], [1.21, 4.17, 43.76], [-0.32, 1.52, 43.76], [2.75, 1.52, 43.76], [-1.85, 4.17, 43.76], [-0.32, 3.29, 43.15], [4.28, 0.63, 43.15], [1.21, 0.63, 43.15], [2.75, 3.29, 43.15], [-0.32, 3.29, 41.26], [4.28, 0.63, 41.26], [1.21, 0.63, 41.26], [2.75, 3.29, 41.26], [1.21, 4.17, 40.65], [-0.32, 1.52, 40.65], [2.75, 1.52, 40.65], [-1.85, 4.17, 40.65], [1.21, 4.17, 38.75], [-0.32, 1.52, 38.75], [2.75, 1.52, 38.75], [-1.85, 4.17, 38.75], [-0.32, 3.29, 38.14], [4.29, 0.63, 38.14], [1.21, 0.63, 38.14], [2.75, 3.3, 38.14], [-0.31, 3.29, 36.26], [4.29, 0.62, 36.25], [1.2, 0.62, 36.23], [2.75, 3.3, 36.26], [1.2, 4.16, 35.58], [-0.33, 1.55, 35.6], [2.75, 1.52, 35.76], [-1.83, 4.14, 35.59], [1.27, 4.2, 33.7], [-0.32, 1.49, 33.71], [2.75, 1.52, 33.87], [-1.87, 4.18, 33.71], [4.28, 0.65, 33.37], [1.21, 0.63, 33.5], [2.76, 3.28, 33.34]], "largest_force_eV_per_A": 0.034}, "notes_on_the_results": {"warnings": ["Spin–orbit coupling may close or invert K₃Bi's gap, so its edges may be out by a few tenths of an eV.", "The slab of AlN carries a field, by which its levels are put 0.65 eV higher at the interface than in its middle. The values are less sure for that.", "Alone, the slab of AlN has states deep in its gap, as a face that isn't fully reconstructed does. Its bare levels, the dipole and the work may therefore be far from a real surface's, and so may the line-up where the crystals hardly bond.", "The joined cell has next to no gap in r²SCAN, so the offsets depend on how the states there are filled.", "The comparison with measurements had no search of the whole zone, and took every spin–orbit shift from r²SCAN, so it doesn't test how the edges of K₃Bi are found here."]}, "run_times": ["structure search with the learned potential PET-MAD and D3 (92 atoms): 173 s on 16 vCPUs (Intel Xeon).", "r²SCAN+rVV10 potentials and edges of a bulk crystal in our DFT code, 2 runs (4 to 8 atoms): 4 to 8 s each on 16 vCPUs (AMD EPYC).", "HSE06 band edges of a bulk crystal in our DFT code, 2 runs (4 to 8 atoms): 8 to 17 s each on 16 vCPUs (AMD EPYC, Intel Xeon).", "r²SCAN+rVV10 relaxation of a slab in our DFT code, 5 runs (20 to 92 atoms): 30 to 566 s each on 16 vCPUs (AMD EPYC, Intel Xeon).", "r²SCAN+rVV10 single point of a slab in our DFT code, 5 runs (20 to 92 atoms): 20 to 155 s each on 16 vCPUs (AMD EPYC, Intel Xeon).", "HSE06 band edges of K₃Bi, at listed points and over the zone, in our DFT code (8 atoms): 13 s on 16 vCPUs (Intel Xeon).", "HSE06 band edges of K₃Bi over the zone, without and with spin–orbit coupling, each started from r²SCAN, in our DFT code (8 atoms): 55 s on 16 vCPUs (Intel Xeon).", "HSE06 band edges of AlN, at listed points and over the zone, in our DFT code (4 atoms): 10 s on 16 vCPUs (AMD EPYC)."]}